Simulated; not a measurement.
{"material": "R-3m PtCoO₂(0001) on Pmc2₁ InGaN₂(010) [wurtzite (10-10)]", "family": "metals on semiconductors and insulators", "design": {"substrate": "InGaN2", "film": "PtCoO2", "fit": 1}, "method": "One abrupt interface between two stoichiometric slabs in vacuum, at 0 K, with the film strained to the substrate. Indices are on the axes of each space group's standard setting. Each crystal was relaxed beforehand in r²SCAN+rVV10 in VASP. The learned potential PET-MAD ranked its faces and endings, and with D3 chose the arrangement, and but for magnetic metals and some other magnets set the film's thinning and inner displacements and each slab's far face, which DFT holds as they are. r²SCAN+rVV10 in our DFT code (PAW, 480 eV, dipole correction) relaxed up to 6 Å on each side of the interface, and the same atoms of each slab alone, for up to three pairs of endings. The values are those of the pair with the highest work of separation less the cost of its two cuts, which is the potential's less what the bare slabs gain in DFT. Band edges are those of the unstrained bulk crystals in HSE06, plus any spin–orbit shift from r²SCAN in VASP, lined up by the atoms' potentials in each slab's middle, and followed to the interface along any field there.", "check_against_measurements": {"summary": "The barriers were compared with published measurements on 249 pairs, whatever face was measured and with a pair's two barriers related by its measured gap, and were 0.45 eV off for electrons and 0.53 for holes (root mean square), with the largest misses on wide gaps. Their differences between two substrates under one metal beat predicting none, though for electrons only narrowly without the gaps of over 5 eV, but those between two metals on one substrate didn't: they were 0.44 eV off against 0.38, though 70% of those measured at 0.2 eV or more had the right sign. The works were compared with those of 62 pairs, mostly from liquid drops on ceramics or glass and then raised by 28% (the median by which the solid metals' calculated surface energies exceed their liquids' measured surface tensions), and were 0.76 J/m² too high on average, most of all on nitrides, SiC and diamond, and their differences were worse than predicting none (1.04 against 0.54 J/m²). The dipole is unchecked. Where two metals' barriers were calculated to differ by 0.65 eV or more, the measured difference was typically a third of that, so a ranking of metals is the calculation's, and may not hold in real contacts. The 25 electron barriers that were calculated at 0.6 eV or less, with 1.5 eV or more for holes, were 0.5 eV too low on average. About a fifth of the library was added after this comparison: most of its magnets, ordered alloys and semimetals, every crystal of over 24 atoms, and those with Pr, Nd or a noble gas. Eleven electron barriers with those metals, seven of them Cr's, were then 0.77 eV off, or 0.43 without Cr on BN, which was 2.2 eV too low. Three more were stopped unfinished.", "properties": {"electron barrier": {"bar": "missed, with an error in a change of substrate of 0.63 eV, against a bar of 0.40 and 1.31 for predicting no change", "least_change_taken_as_resolved": "0.65 eV"}, "hole barrier": {"bar": "missed, with an error in a change of substrate of 0.80 eV, against a bar of 0.40 and 1.71 for predicting no change", "least_change_taken_as_resolved": "0.8 eV"}}, "failed": {"a barrier's change between two metals on one substrate": "an error of 0.44 eV, against a bar of 0.40 and 0.38 for predicting no change", "work of separation": "an error in a change of 1.04 J/m², against a bar of 0.45 and 0.54 for predicting no change"}}, "known_limit": "Against measurements of liquid metals on crystals with a gap, this method's works of separation did worse than predicting no change. They are those of ideal, clean faces, and can be many times the measured ones, above all on diamond, SiC and nitrides.", "warnings": ["Under this face, InGaN₂'s ordered cell has planes with unlike shares of In and Ga, where a random alloy's are alike. So its bare levels and the values belong to this ordering and ending, and needn't be the alloy's.", "InGaN₂ is a small ordered cell, which stands for a crystal whose mixed atoms are usually disordered. Its gap and band edges may differ from a random one's by a few tenths of an eV.", "Nothing tests how far the two crystals would react in time, or whether this interface could be grown. Other faces, endings or oxygen contents can give very different values."], "substrate": {"formula": "InGaN2", "space_group": "Pmc2_1", "lattice_lengths_A": [3.341, 5.848, 5.45], "face": "(010)", "cells_in_the_ending": 1, "outer_planes_before_relaxing": "InN, GaN at 1.0 Å, GaN at 2.8 Å", "on_the_relaxed_bare_face": "each element's outermost atom lies at a depth of 0.0 Å for N, 0.2 Å for In and 0.8 Å for Ga", "hse06_gap_eV": 1.59, "r2scan_rvv10_gap_without_spin_orbit_coupling_eV": 0.82, "spin_orbit_coupling_included": true, "bare_ionisation_energy_eV": 5.82, "bare_electron_affinity_eV": 4.23}, "film": {"formula": "PtCoO2", "space_group": "R-3m", "lattice_lengths_A": [2.815, 2.815, 17.819], "face": "(0001)", "cells_in_the_ending": 1, "outer_planes_before_relaxing": "Pt, O at 2.0 Å, Co at 3.0 Å", "on_the_relaxed_bare_face": "each element's outermost atom lies at a depth of 0.0 Å for Pt, 2.0 Å for O and 3.0 Å for Co", "note": "The lattice lengths are the unstrained crystal's, and the bare levels the strained film's.", "bare_work_function_eV": 5.25}, "fit": "8 cells of PtCoO₂(0001) on 3 of InGaN₂(010), with [1-210] along [001], in 54.6 Å² and 160 atoms; the film is strained by +2.8% and −3.2% in the plane and +0.3% along its normal", "values": {"electron_barrier_eV": 0.62, "hole_barrier_eV": 0.98, "work_of_separation_J_per_m2": 3.63, "shortest_distance_across_A": 2.05, "interface_dipole_eV": 0.41}, "standard_errors": {"work_of_separation_J_per_m2": 0.02, "electron_barrier_eV": 0.06, "hole_barrier_eV": 0.06, "interface_dipole_eV": 0.32, "shortest_distance_across_A": 0.01}, "definitions": {"electron_barrier_eV": "The substrate's conduction edge less the Fermi level.", "hole_barrier_eV": "The Fermi level less the substrate's valence edge.", "work_of_separation_J_per_m2": "The energy to part the interface into two relaxed slabs, with the film still strained.", "shortest_distance_across_A": "The shortest distance between an atom of the substrate and one of the film.", "interface_dipole_eV": "How far joining raises the film's levels against the substrate's, from where a common vacuum level puts them.", "standard_errors": "Rough allowances for tied endings, a field in a slab, charge in r²SCAN's bands or a semimetal's gap on the k-mesh. They aren't statistical, and leave out the method's own error."}, "search": ["the learned potential PET-MAD, with D3's dispersion, relaxed 32 placings of 4 pairs of endings, and has a work of separation of 3.48 J/m² for this one", "InGaN₂ ends, before relaxing and in one cell of its face, in InN, GaN at 1.0 Å, GaN at 2.8 Å", "PtCoO₂ ends, before relaxing and in one cell of its face, in Pt, O at 2.0 Å, Co at 3.0 Å", "InGaN₂'s indices are on its ordered cell's axes, and its (010) is the (10-10) face of its parent wurtzite"], "other_endings": ["in the same DFT with InGaN₂ ending in GaN, InN at 1.0 Å, which ranks 0.08 J/m² behind: electron barrier 0.50 eV, hole barrier 1.09 eV, dipole −0.22 eV and work of separation 3.60 J/m², with a bare ionisation energy of 6.57 eV for InGaN₂ and Pt–N nearest across (its joined cell's furthest atom, of Pt, moved 0.42 Å)", "another pair of endings ties with the first, in this ranking or in the potential's alone, so its values could have come first"], "bonding": "shortest distance across 2.05 Å (Pt–N, the film's atom first); contacts within 1.17 times their covalent radii and 0.7 Å of both atoms' shortest: Pt–N 5.5 per nm² at 2.05–2.11 Å, Pt–In 9.2 per nm² at 2.50–2.90 Å", "structure": {"cell_A": [[0.0, 5.45, 0.0], [-10.023, 0.0, 0.0], [0.0, 0.0, 48.0]], "symbols": "In N Ga N N Ga N In In N Ga N N Ga N In In N Ga N N Ga N In In N Ga N N Ga N In In N Ga N N Ga N In In N Ga N N Ga N In In N Ga N N Ga N In In N Ga N N Ga N In In N Ga N N Ga N In In N Ga N N Ga N In In N Ga N N Ga N In In N Ga N N Ga N In O Co O Pt O Co O Pt O Co O Pt O Co O Pt O Co O Pt O Co O Pt O Co O Pt O Co O Pt O Co O Pt O Co O Pt O Co O Pt O Co O Pt O Co O Pt O Co O Pt O Co O Pt O Co O Pt", "substrate_atoms": 96, "positions_from_the_learned_potential_A": [[-6.68, 5.25, 7.52], [-6.68, 3.22, 7.3], [-5.01, 2.71, 8.14], [-5.01, 0.78, 8.34], [-5.01, 3.5, 9.99], [-5.01, 5.43, 10.16], [-6.68, 0.57, 11.01], [-6.68, 2.74, 11.06], [-6.68, 5.45, 13.09], [-6.68, 3.28, 13.16], [-5.01, 2.72, 14.07], [-5.01, 0.77, 14.17], [-5.01, 3.5, 15.85], [-5.01, 5.44, 15.94], [-6.68, 0.55, 16.85], [-6.68, 2.72, 16.92], [-6.68, 5.45, 18.94], [-6.68, 3.28, 19.01], [-5.01, 2.72, 19.92], [-5.01, 0.77, 20.02], [-5.01, 3.5, 21.69], [-5.01, 5.44, 21.79], [-6.68, 0.55, 22.7], [-6.68, 2.72, 22.77], [-6.66, 0.03, 24.83], [-6.67, 3.3, 24.82], [-5.01, 2.76, 25.74], [-5.01, 0.83, 25.98], [-5.01, 3.63, 27.46], [-5.01, 0.09, 27.84], [-6.8, 0.66, 28.65], [-6.67, 2.85, 28.51], [-3.34, 5.25, 7.52], [-3.34, 3.22, 7.3], [-1.67, 2.71, 8.14], [-1.67, 0.78, 8.34], [-1.67, 3.5, 9.99], [-1.67, 5.43, 10.16], [-3.34, 0.57, 11.01], [-3.34, 2.74, 11.06], [-3.34, 5.45, 13.09], [-3.34, 3.28, 13.16], [-1.67, 2.72, 14.07], [-1.67, 0.77, 14.17], [-1.67, 3.5, 15.85], [-1.67, 5.44, 15.94], [-3.34, 0.55, 16.85], [-3.34, 2.72, 16.92], [-3.34, 5.45, 18.94], [-3.34, 3.28, 19.01], [-1.67, 2.72, 19.92], [-1.67, 0.77, 20.02], [-1.67, 3.5, 21.69], [-1.67, 5.44, 21.79], [-3.34, 0.55, 22.7], [-3.34, 2.72, 22.77], [-3.37, 0.03, 24.83], [-3.35, 3.3, 24.82], [-1.67, 2.73, 25.69], [-1.66, 0.79, 25.87], [-1.66, 3.54, 27.41], [-1.65, 0.01, 27.66], [-3.21, 0.65, 28.65], [-3.35, 2.85, 28.52], [-0.0, 5.25, 7.52], [-10.02, 3.22, 7.3], [-8.35, 2.71, 8.14], [-8.35, 0.78, 8.34], [-8.35, 3.5, 9.99], [-8.35, 5.43, 10.16], [-10.02, 0.57, 11.01], [-10.02, 2.74, 11.06], [0.0, 5.45, 13.09], [0.0, 3.28, 13.16], [-8.35, 2.72, 14.07], [-8.35, 0.77, 14.17], [-8.35, 3.5, 15.85], [-8.35, 5.44, 15.94], [0.0, 0.55, 16.85], [0.0, 2.72, 16.92], [0.0, 5.45, 18.94], [0.0, 3.28, 19.01], [-8.35, 2.72, 19.92], [-8.35, 0.77, 20.02], [-8.35, 3.5, 21.69], [-8.35, 5.44, 21.79], [0.0, 0.55, 22.7], [0.0, 2.72, 22.77], [-10.02, 0.0, 24.79], [-10.02, 3.28, 24.81], [-8.35, 2.73, 25.69], [-8.36, 0.79, 25.87], [-8.37, 3.54, 27.41], [-8.37, 0.0, 27.66], [-10.02, 0.44, 28.63], [-0.0, 2.74, 28.47], [-5.92, 3.65, 40.7], [-5.07, 2.28, 39.83], [-4.2, 0.92, 38.82], [-4.21, 0.92, 36.85], [-4.21, 0.92, 34.85], [-5.85, 3.63, 33.91], [-4.99, 2.27, 32.98], [-5.0, 2.22, 30.83], [-3.41, 2.28, 40.7], [-2.56, 0.92, 39.83], [-1.7, 5.01, 38.82], [-1.7, 5.01, 36.85], [-1.71, 5.03, 34.85], [-3.34, 2.27, 33.89], [-2.49, 0.91, 32.86], [-2.72, 0.78, 30.7], [-5.92, 0.92, 40.7], [-5.07, 5.01, 39.83], [-4.2, 3.65, 38.82], [-4.21, 3.64, 36.85], [-4.2, 3.64, 34.86], [-5.86, 0.91, 33.88], [-4.99, 4.98, 32.95], [-5.0, 4.89, 30.86], [-3.41, 5.01, 40.7], [-2.56, 3.65, 39.83], [-1.7, 2.28, 38.82], [-1.7, 2.28, 36.85], [-1.69, 2.28, 34.85], [-3.34, 5.01, 33.89], [-2.47, 3.65, 32.98], [-2.55, 3.54, 30.87], [-0.91, 3.65, 40.7], [-0.06, 2.28, 39.83], [-9.21, 0.92, 38.82], [-9.22, 0.92, 36.85], [-9.24, 0.92, 34.85], [-0.83, 3.67, 33.89], [-10.0, 2.3, 32.99], [-10.0, 2.6, 30.96], [-8.42, 2.28, 40.7], [-7.57, 0.92, 39.83], [-6.71, 5.01, 38.82], [-6.71, 5.01, 36.85], [-6.73, 5.01, 34.85], [-8.36, 2.28, 33.9], [-7.49, 0.91, 32.86], [-7.29, 0.78, 30.7], [-0.91, 0.92, 40.7], [-0.06, 5.01, 39.83], [-9.21, 3.65, 38.82], [-9.22, 3.64, 36.85], [-9.21, 3.66, 34.85], [-0.84, 0.92, 33.86], [-10.01, 5.04, 32.83], [-10.02, 5.37, 30.63], [-8.42, 5.01, 40.7], [-7.57, 3.65, 39.83], [-6.71, 2.28, 38.82], [-6.71, 2.28, 36.85], [-6.72, 2.27, 34.86], [-8.37, 5.02, 33.86], [-7.5, 3.65, 32.98], [-7.43, 3.53, 30.88]], "relaxed_positions_A": [[-6.68, 5.25, 7.52], [-6.68, 3.22, 7.3], [-5.01, 2.71, 8.14], [-5.01, 0.78, 8.34], [-5.01, 3.5, 9.99], [-5.01, 5.43, 10.16], [-6.68, 0.57, 11.01], [-6.68, 2.74, 11.06], [-6.68, 5.45, 13.09], [-6.68, 3.28, 13.16], [-5.01, 2.72, 14.07], [-5.01, 0.77, 14.17], [-5.01, 3.5, 15.85], [-5.01, 5.44, 15.94], [-6.68, 0.55, 16.85], [-6.68, 2.72, 16.92], [-6.68, 5.45, 18.94], [-6.68, 3.28, 19.01], [-5.01, 2.72, 19.92], [-5.01, 0.77, 20.02], [-5.01, 3.5, 21.69], [-5.01, 5.44, 21.79], [-6.68, 0.55, 22.7], [-6.68, 2.72, 22.77], [-6.66, 0.02, 24.83], [-6.67, 3.29, 24.83], [-5.01, 2.76, 25.74], [-5.01, 0.82, 25.99], [-5.01, 3.61, 27.46], [-5.01, 0.07, 27.83], [-6.8, 0.62, 28.69], [-6.67, 2.82, 28.53], [-3.34, 5.25, 7.52], [-3.34, 3.22, 7.3], [-1.67, 2.71, 8.14], [-1.67, 0.78, 8.34], [-1.67, 3.5, 9.99], [-1.67, 5.43, 10.16], [-3.34, 0.57, 11.01], [-3.34, 2.74, 11.06], [-3.34, 5.45, 13.09], [-3.34, 3.28, 13.16], [-1.67, 2.72, 14.07], [-1.67, 0.77, 14.17], [-1.67, 3.5, 15.85], [-1.67, 5.44, 15.94], [-3.34, 0.55, 16.85], [-3.34, 2.72, 16.92], [-3.34, 5.45, 18.94], [-3.34, 3.28, 19.01], [-1.67, 2.72, 19.92], [-1.67, 0.77, 20.02], [-1.67, 3.5, 21.69], [-1.67, 5.44, 21.79], [-3.34, 0.55, 22.7], [-3.34, 2.72, 22.77], [-3.36, 0.02, 24.83], [-3.35, 3.29, 24.83], [-1.68, 2.71, 25.7], [-1.66, 0.77, 25.89], [-1.67, 3.51, 27.42], [-1.65, -0.03, 27.69], [-3.22, 0.6, 28.69], [-3.36, 2.81, 28.53], [-0.0, 5.25, 7.52], [-10.02, 3.22, 7.3], [-8.35, 2.71, 8.14], [-8.35, 0.78, 8.34], [-8.35, 3.5, 9.99], [-8.35, 5.43, 10.16], [-10.02, 0.57, 11.01], [-10.02, 2.74, 11.06], [0.0, 5.45, 13.09], [0.0, 3.28, 13.16], [-8.35, 2.72, 14.07], [-8.35, 0.77, 14.17], [-8.35, 3.5, 15.85], [-8.35, 5.44, 15.94], [0.0, 0.55, 16.85], [0.0, 2.72, 16.92], [0.0, 5.45, 18.94], [0.0, 3.28, 19.01], [-8.35, 2.72, 19.92], [-8.35, 0.77, 20.02], [-8.35, 3.5, 21.69], [-8.35, 5.44, 21.79], [0.0, 0.55, 22.7], [0.0, 2.72, 22.77], [-10.02, -0.01, 24.8], [-10.02, 3.27, 24.82], [-8.34, 2.72, 25.7], [-8.36, 0.78, 25.89], [-8.35, 3.52, 27.42], [-8.37, -0.02, 27.68], [-10.02, 0.43, 28.64], [0.0, 2.71, 28.46], [-5.92, 3.67, 40.72], [-5.06, 2.31, 39.84], [-4.2, 0.94, 38.84], [-4.21, 0.94, 36.87], [-4.22, 0.93, 34.86], [-5.86, 3.66, 33.91], [-4.99, 2.29, 32.97], [-4.99, 2.3, 30.84], [-3.41, 2.31, 40.72], [-2.56, 0.94, 39.84], [-1.69, 5.03, 38.84], [-1.7, 5.03, 36.87], [-1.71, 5.04, 34.86], [-3.34, 2.29, 33.89], [-2.49, 0.93, 32.86], [-2.7, 0.8, 30.73], [-5.92, 0.94, 40.72], [-5.06, 5.03, 39.84], [-4.2, 3.67, 38.84], [-4.21, 3.67, 36.87], [-4.2, 3.66, 34.87], [-5.87, 0.94, 33.88], [-5.0, 5.01, 32.94], [-5.01, 4.96, 30.89], [-3.41, 5.03, 40.72], [-2.56, 3.67, 39.84], [-1.69, 2.31, 38.84], [-1.7, 2.3, 36.87], [-1.69, 2.3, 34.87], [-3.34, 5.03, 33.89], [-2.47, 3.67, 32.98], [-2.53, 3.55, 30.86], [-0.9, 3.67, 40.72], [-0.05, 2.31, 39.84], [-9.21, 0.94, 38.84], [-9.22, 0.94, 36.87], [-9.24, 0.94, 34.86], [-0.84, 3.68, 33.9], [-10.0, 2.31, 33.0], [-9.99, 2.68, 30.96], [-8.42, 2.31, 40.72], [-7.57, 0.94, 39.84], [-6.7, 5.03, 38.84], [-6.71, 5.03, 36.87], [-6.73, 5.03, 34.87], [-8.36, 2.3, 33.91], [-7.51, 0.94, 32.86], [-7.31, 0.81, 30.73], [-0.9, 0.94, 40.72], [-0.05, 5.03, 39.84], [-9.21, 3.67, 38.84], [-9.22, 3.67, 36.87], [-9.21, 3.68, 34.87], [-0.84, 0.94, 33.87], [-10.01, 5.06, 32.84], [-10.02, 5.41, 30.64], [-8.42, 5.03, 40.72], [-7.57, 3.67, 39.84], [-6.7, 2.31, 38.84], [-6.71, 2.3, 36.87], [-6.71, 2.29, 34.87], [-8.37, 5.04, 33.87], [-7.51, 3.67, 32.99], [-7.43, 3.56, 30.87]], "largest_force_eV_per_A": 0.072}, "run_times": ["structure search with the learned potential PET-MAD and D3 (160 atoms): 322 s on 16 vCPUs (AMD EPYC).", "r²SCAN+rVV10 potentials and edges of a bulk crystal in our DFT code (8 atoms): 4 s on 16 vCPUs (AMD EPYC).", "HSE06 band edges of a bulk crystal in our DFT code (8 atoms): 22 s on 16 vCPUs (AMD EPYC).", "r²SCAN+rVV10 relaxation of a slab in our DFT code, 5 runs (64 to 160 atoms): 99 to 1,558 s each on 16 vCPUs (Intel Xeon).", "r²SCAN+rVV10 single point of a slab in our DFT code, 5 runs (64 to 160 atoms): 152 to 610 s each on 16 vCPUs (Intel Xeon)."]}